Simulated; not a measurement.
{"series": "Pairs of Sr on a site of Hf with a defect on a site of O in monoclinic HfO2, at the charge +2", "what_changes": "the partner", "about": "These values are gathered from the members' own records, and the series may have further members that aren't given here. A pair of members is compared in the methods that have both. The methods disagree on it if two put it in opposite orders, each by more than any stated margin, and it's otherwise too close to tell if one is within that margin. Signs are counted likewise. A percentage is null where the mean size is within the margin. Agreement between methods doesn't show that they're right.", "quantities": [{"quantity": "the relaxation volume with the Fermi level tied to the conduction band's edge, in Å³", "methods_and_checks": ["Plane-wave PAW DFT, from supercells' stresses, with each method on its own lattice. Against measurements, and as a share of their mean size, HSE06 missed the volumes of 12 dopants in Si, Ge, GaAs and diamond by 20% on average, the pressure shifts of 16 levels in Si, Ge, GaAs and InP by 19%, and the traceless dipoles of 6 defects in Si and diamond by 26%, with every clear sign right. Most of those levels' shifts are largely the band's own. No other host was checked, and so no oxide or nitride."], "members": [{"member": "N on a site of O", "HSE06": 12.7, "DD-r²SCAN": 14.2, "r²SCAN": 14.0}, {"member": "S on a site of O", "HSE06": 17.7, "DD-r²SCAN": 19.9, "r²SCAN": 19.8}], "agreement": {"margin": 0.7, "all methods": {"on_each_member's_sign": {"agree": 2, "disagree": 0}, "on_each_pair's_order": {"agree": 1, "disagree": 0}}, "DD-r²SCAN against HSE06": {"on_each_member's_sign": {"agree": 2, "disagree": 0}, "on_each_pair's_order": {"agree": 1, "disagree": 0}, "mean_difference": 1.85, "mean_absolute_difference_as_percent_of_the_mean_size": 12.2, "mean_absolute_difference_in_changes_between_members_as_percent_of_their_mean_size": 14.0}, "r²SCAN against HSE06": {"on_each_member's_sign": {"agree": 2, "disagree": 0}, "on_each_pair's_order": {"agree": 1, "disagree": 0}, "mean_difference": 1.7, "mean_absolute_difference_as_percent_of_the_mean_size": 11.2, "mean_absolute_difference_in_changes_between_members_as_percent_of_their_mean_size": 16.0}}}]}